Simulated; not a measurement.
{"property": "how strain changes a point defect's energies", "host": "β-Ga2O3", "formula": "Ga2O3", "defect": "Au on a site of Ga", "symbol": "Au_Ga", "method": "Plane-wave PAW DFT, in a supercell of 170 sites with one k-point away from Γ, Gaussian smearing of 0.01 eV and no symmetry, at 0 K and without vibrations, dispersion or spin–orbit coupling. Each charge starts from its own lowest site, structure and spin, which a search of many sites, rebonded shapes and random moves had found in r²SCAN and HSE06, without strain. HSE06 relaxed the atoms to 0.005 eV/Å without strain, and to 0.01 at each strain of the series. DD-r²SCAN and r²SCAN each moved the atoms again, without strain. Each method has its own lattice and elastic constants, and its cutoff's middle is 510 eV in HSE06, 570 eV in DD-r²SCAN and 570 eV in r²SCAN. DD-r²SCAN is a dielectric-dependent global hybrid on r²SCAN, whose 26.5% of exact exchange is the inverse of r²SCAN's optical permittivity. G₀W₀ gives only the slope of the host's gap, on r²SCAN's orbitals and lattice and among 4×2×2 k-points, and warned that its gap or screening isn't converged. Each relaxed cell was searched for lower electronic states, with an open shell's net spin held. A strained one starts from the unstrained structure and magnetic order, so another form may come lower under strain. Dipoles come from the stress less the perfect supercell's, averaged over the defect's own symmetry. Charged formation energies have Kumagai and Oba's correction, with r²SCAN's static permittivity and its slope in the strain. Their dipoles take the band edge's own slope, in place of the program's estimated offset.", "known_error": "Against measurements, and as a share of their mean size, HSE06 missed the volumes of 12 dopants in Si, Ge, GaAs and diamond by 20% on average, the pressure shifts of 16 levels in Si, Ge, GaAs and InP by 19%, and the traceless dipoles of 6 defects in Si and diamond by 26%, with every clear sign right. Most of those levels' shifts are largely the band's own. No other host was checked, and so no oxide or nitride.", "definitions": "Strain and stress are positive in tension. The conventional cell's a lies along x and its b in the plane of x and y, and tensors are listed as xx, yy, zz, yz, xz and xy. The elastic dipole is minus the formation energy's slope in the strain, with the atoms' chemical potentials fixed. The relaxation volume is that energy's slope in the pressure, where 1 Å³ is 6.24 meV/GPa. It's the crystal's change of volume at a fixed number of sites. An atom's listed neighbours are only its nearest, and may leave out bonds that are over about a tenth longer. A charged defect's values depend on where its electrons go, and have the Fermi level tied to the valence band's top unless they name the conduction band. Where a strain splits either edge, dipoles and slopes take its mean, while the series takes the highest valence state and the lowest conduction one. Under biaxial strain the crystal is a film on the named plane with a free face, and under uniaxial stress a bar along the named direction with free sides, both by linear elasticity. The values hold only for the printed form and its copies under the host's symmetry. Any form on an unlike site or along an unlike bond wasn't strained, though it can lie close in energy and have slopes of the other sign.", "notes": ["By the search it can also take the charge -2 and -1, at which it wasn't strained.", "All the methods share a supercell and k-point that needn't have the host's symmetry. Where an unpaired electron has nearly equal orbitals to choose from, that can pick one or turn the dipole."], "host_crystal": {"space_group": "C2/m", "a_b_c_Å": {"HSE06": [12.279, 3.042, 5.808], "DD-r²SCAN": [12.163, 3.017, 5.77], "r²SCAN": [12.256, 3.04, 5.809]}, "β_in_HSE06_degrees": 103.8, "volume_per_atom_Å3": {"HSE06": 10.53, "DD-r²SCAN": 10.28, "r²SCAN": 10.51}, "bulk_modulus_GPa": {"HSE06": 181, "DD-r²SCAN": 197, "r²SCAN": 181}, "elastic_constants_in_HSE06_GPa": {"C11": 246, "C12": 127, "C13": 135, "C15": -19, "C22": 357, "C23": 81, "C25": 14, "C33": 358, "C35": 8, "C44": 52, "C46": 18, "C55": 76, "C66": 99}, "band_gap_eV": {"HSE06": 4.19, "DD-r²SCAN": 5.74, "r²SCAN": 3.02}, "gap_under_pressure_meV_per_GPa": {"HSE06": 46.3, "DD-r²SCAN": 44.7, "r²SCAN": 45.0, "G₀W₀": 53.8}, "dipole_to_add_per_unit_charge_for_the_conduction_band_in_HSE06_eV": [8.4, 7.8, 9.0, 0.0, -0.6, 0.0]}, "states": [{"charge": 2, "net_spin_μB": 0, "structure_in_HSE06": {"point_group_within_0.1_Å": "m", "in_words": "One Au has 6 O at 1.97 to 2.00 Å, and lies on a site of Ga, which in the perfect crystal has 6 neighbours at a mean 2.00 Å.", "nearest_atoms_Å": ["Au 0.00 0.00 0.00", "O -1.92 0.00 -0.45", "O 1.89 0.00 0.55", "O 0.32 1.52 -1.22", "O 0.33 -1.52 -1.23", "O -0.16 -1.50 1.32", "O -0.17 1.50 1.32"]}, "Bader_charges_and_volumes_in_HSE06": "Au +1.81 e and 11.6 Å³; the perfect host's Ga +2.01 e and 7.7 Å³; the perfect host's O -1.34 e and 12.4 Å³", "elastic_dipole_eV": {"HSE06": [2.5, 6.8, 5.9, 0.0, 0.9, 0.0], "DD-r²SCAN": [2.7, 7.4, 6.1, 0.0, 1.1, 0.0], "r²SCAN": [2.5, 7.2, 6.6, 0.0, 0.7, 0.0]}, "relaxation_volume_Å3": {"HSE06": 4.2, "DD-r²SCAN": 4.1, "r²SCAN": 4.4}, "relaxation_volume_with_the_Fermi_level_at_the_conduction_band_Å3": {"HSE06": 19.0, "DD-r²SCAN": 18.4, "r²SCAN": 18.8}, "slopes_of_the_formation_energy": {"meV_per_%_of_biaxial_strain": {"(0 0 1)": {"HSE06": -59, "DD-r²SCAN": -65, "r²SCAN": -56}}, "meV_per_%_of_strain_under_uniaxial_stress": {"[1 0 0]": {"HSE06": 11, "DD-r²SCAN": 10, "r²SCAN": 16}}}}, {"charge": 1, "net_spin_μB": 1, "structure_in_HSE06": {"point_group_within_0.04_Å": "1", "in_words": "One Au has 4 O at 1.99 to 2.03 Å and 2 O at 2.18 to 2.25 Å, and lies on a site of Ga, which in the perfect crystal has 6 neighbours at a mean 2.00 Å. The largest moments, in μB, are 0.39 on Au, 0.27 on O and 0.18 on O.", "nearest_atoms_Å": ["Au 0.00 0.00 0.00", "O -1.94 0.00 -0.45", "O 1.90 -0.01 0.60", "O 0.33 -1.56 -1.20", "O -0.16 1.52 1.33", "O 0.44 1.70 -1.30", "O -0.14 -1.70 1.46"]}, "Bader_charges_and_volumes_in_HSE06": "Au +1.55 e and 12.9 Å³", "elastic_dipole_eV": {"HSE06": [3.8, 10.0, 7.4, -2.9, 0.7, -0.6], "DD-r²SCAN": [4.3, 10.8, 7.9, -2.9, 0.8, -0.6], "r²SCAN": [4.0, 10.5, 7.9, -2.7, 0.6, -0.5]}, "relaxation_volume_Å3": {"HSE06": 5.8, "DD-r²SCAN": 5.8, "r²SCAN": 6.2}, "relaxation_volume_with_the_Fermi_level_at_the_conduction_band_Å3": {"HSE06": 13.2, "DD-r²SCAN": 13.0, "r²SCAN": 13.4}, "slopes_of_the_formation_energy": {"meV_per_%_of_biaxial_strain": {"(0 0 1)": {"HSE06": -95, "DD-r²SCAN": -103, "r²SCAN": -97}}, "meV_per_%_of_strain_under_uniaxial_stress": {"[1 0 0]": {"HSE06": 12, "DD-r²SCAN": 11, "r²SCAN": 14}}}}, {"charge": 0, "net_spin_μB": 0, "structure_in_HSE06": {"point_group_within_0.1_Å": "1", "in_words": "One Au has 4 O at 1.99 to 2.04 Å, and lies on a site of Ga, which in the perfect crystal has 6 neighbours at a mean 2.00 Å. The host's other largest moves are O by 0.53 Å and O by 0.44 Å.", "nearest_atoms_Å": ["Au 0.00 0.00 0.00", "O -1.94 0.00 -0.45", "O 0.33 -1.59 -1.16", "O 1.90 -0.03 0.63", "O -0.14 1.54 1.33", "O 0.63 1.91 -1.41", "O -0.10 -1.91 1.60"]}, "Bader_charges_and_volumes_in_HSE06": "Au +1.32 e and 14.3 Å³", "elastic_dipole_eV": {"HSE06": [6.0, 14.8, 10.0, -5.3, -0.1, -1.4], "DD-r²SCAN": [6.6, 16.0, 10.7, -5.3, -0.2, -1.4], "r²SCAN": [6.3, 15.2, 10.2, -4.9, -0.2, -1.2]}, "relaxation_volume_Å3": {"HSE06": 8.5, "DD-r²SCAN": 8.4, "r²SCAN": 8.8}, "slopes_of_the_formation_energy": {"meV_per_%_of_biaxial_strain": {"(0 0 1)": {"HSE06": -147, "DD-r²SCAN": -158, "r²SCAN": -151}}, "meV_per_%_of_strain_under_uniaxial_stress": {"[1 0 0]": {"HSE06": 16, "DD-r²SCAN": 16, "r²SCAN": 15}}}}], "levels": [{"transition": "(+2/+1)", "above_the_valence_band_eV": {"HSE06": 1.39, "DD-r²SCAN": 1.96, "r²SCAN": 0.67}, "growth_of_its_distance_from_the_valence_band_meV_per_GPa": {"HSE06": 10, "DD-r²SCAN": 11, "r²SCAN": 11}, "growth_of_its_distance_from_the_conduction_band_meV_per_GPa": {"HSE06": 36, "DD-r²SCAN": 34, "r²SCAN": 34}}, {"transition": "(+1/0)", "above_the_valence_band_eV": {"HSE06": 1.98, "DD-r²SCAN": 2.67, "r²SCAN": 1.38}, "growth_of_its_distance_from_the_valence_band_meV_per_GPa": {"HSE06": 17, "DD-r²SCAN": 16, "r²SCAN": 16}, "growth_of_its_distance_from_the_conduction_band_meV_per_GPa": {"HSE06": 30, "DD-r²SCAN": 28, "r²SCAN": 29}}], "agreement_of_the_methods": "Each of the defect's volumes and slopes has 3 methods. Of the 15 that aren't close to zero, they agree on every sign, and their range is a median 6% of the largest size. They agree on the order of the charges' volumes.", "series_in_HSE06": {"hydrostatic_pressure": {"volume_change_%": [-1.5, 0.0, 1.5], "pressure_GPa": [2.8, 0.0, -2.63], "band_gap_eV": [4.316, 4.19, 4.065], "charge_+2": {"change_in_formation_energy_meV": [74, 0, -75], "the_same_at_the_conduction_band_meV": [326, 0, -326], "mean_distance_from_Au_to_its_6_nearest_O_Å": [1.978, 1.984, 1.991]}, "charge_+1": {"change_in_formation_energy_meV": [101, 0, -99], "the_same_at_the_conduction_band_meV": [227, 0, -224], "mean_distance_from_Au_to_its_5_nearest_O_Å": [2.029, 2.036, 2.043]}, "charge_0": {"change_in_formation_energy_meV": [146, 0, -142], "mean_distance_from_Au_to_its_4_nearest_O_Å": [1.999, 2.006, 2.012]}, "(+2/+1)_above_the_valence_band_eV": [1.414, 1.387, 1.364], "(+1/0)_above_the_valence_band_eV": [2.028, 1.983, 1.94]}, "biaxial_strain_on_(0 0 1)": {"strain_%": [-2.0, -1.0, 0.0, 1.0, 2.0], "stress_GPa": [-7.17, -3.62, 0.0, 3.62, 7.17], "volume_change_per_unit_strain": 1.39, "band_gap_eV": [4.386, 4.293, 4.19, 4.038, 3.861], "rise_of_the_valence_top_beyond_its_mean_slope_meV": [-2, -1, 0, 41, 98], "charge_+2": {"change_in_formation_energy_meV": [103, 56, 0, 18, 62], "the_same_at_the_conduction_band_meV": [495, 261, 0, -286, -596], "mean_distance_from_Au_to_its_6_nearest_O_Å": [1.973, 1.978, 1.984, 1.99, 1.996]}, "charge_+1": {"change_in_formation_energy_meV": [184, 94, 0, -55, -96], "the_same_at_the_conduction_band_meV": [380, 196, 0, -208, -426], "mean_distance_from_Au_to_its_5_nearest_O_Å": [2.024, 2.03, 2.036, 2.043, 2.049]}, "charge_0": {"change_in_formation_energy_meV": [284, 145, 0, -150, -304], "mean_distance_from_Au_to_its_4_nearest_O_Å": [1.993, 1.999, 2.006, 2.012, 2.019]}, "(+2/+1)_above_the_valence_band_eV": [1.468, 1.425, 1.387, 1.314, 1.229], "(+1/0)_above_the_valence_band_eV": [2.083, 2.035, 1.983, 1.889, 1.776]}, "uniaxial_stress_along_[1 0 0]": {"strain_%": [-1.0, 0.0, 1.0], "stress_GPa": [-1.6, 0.0, 1.59], "volume_change_per_unit_strain": 0.39, "band_gap_eV": [4.221, 4.19, 4.157], "charge_+2": {"change_in_formation_energy_meV": [-12, 0, 14], "the_same_at_the_conduction_band_meV": [50, 0, -53], "mean_distance_from_Au_to_its_6_nearest_O_Å": [1.983, 1.984, 1.986]}, "charge_+1": {"change_in_formation_energy_meV": [-12, 0, 14], "the_same_at_the_conduction_band_meV": [19, 0, -19], "mean_distance_from_Au_to_its_5_nearest_O_Å": [2.035, 2.036, 2.038]}, "charge_0": {"change_in_formation_energy_meV": [-16, 0, 16], "mean_distance_from_Au_to_its_4_nearest_O_Å": [2.003, 2.006, 2.008]}, "(+2/+1)_above_the_valence_band_eV": [1.387, 1.387, 1.388], "(+1/0)_above_the_valence_band_eV": [1.98, 1.983, 1.986]}}, "run_times": ["HSE06 relaxation and search for lower states of the perfect supercell, in the DFT code (170 atoms): 29 s on one H200.", "HSE06 relaxation and search for lower states, in the DFT code, 3 runs (170 atoms): 29 to 34 s each on one H200.", "HSE06 relaxations and searches for lower states under strain of the perfect supercell, in the DFT code, 2 runs (170 atoms): 53 to 57 s each on one H200.", "HSE06 relaxations and searches for lower states under strain of the perfect supercell, in the DFT code (170 atoms): 91 s on one H100.", "HSE06 relaxations and searches for lower states under strain, in the DFT code, 3 runs (170 atoms): 6,435 to 11,820 s each on 16 vCPUs (AMD EPYC, Intel Xeon 6975P-C).", "DD-r²SCAN relaxation and search for lower states of the perfect supercell, in the DFT code (170 atoms): 42 s on one H200.", "DD-r²SCAN relaxation and search for lower states, in the DFT code, 3 runs (170 atoms): 1,140 to 4,043 s each on 16 vCPUs (AMD EPYC, Intel Xeon).", "r²SCAN relaxation and search for lower states of the perfect supercell, in the DFT code (170 atoms): 139 s on 8 vCPUs (AMD EPYC).", "r²SCAN relaxation and search for lower states, in the DFT code, 3 runs (170 atoms): 302 to 697 s each on 8 vCPUs (Intel Xeon)."]}